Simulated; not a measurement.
{"series": "Adsorption of iPrOH on Si(111)", "what_changes": "how the surface is ended", "about": "These values are gathered from the members' own records, and the series may have further members that aren't given here. A pair of members is compared in the methods that have both. The methods disagree on it if two put it in opposite orders, each by more than any stated margin, and it's otherwise too close to tell if one is within that margin. Signs are counted likewise. A percentage is null where the mean size is within the margin. Agreement between methods doesn't show that they're right.", "quantities": [{"quantity": "adsorption energy, in eV", "methods_and_checks": ["Plane-wave PAW DFT, with one adsorbate in a periodic slab's cell. A learned potential proposed the poses, r²SCAN+rVV10 relaxed the best, and the other functionals took its lowest structure, which they relaxed again on metals and left as it was elsewhere, so another form may be lower in them. Each value is for the lowest structure found in which the adsorbate stays whole, counted from the clean slab and the free adsorbate, and is negative for binding. A member that reacted in every start, or in effect in its lowest structure, is missing. Reactions weren't searched for and no barrier was calculated, so a member with no remark on a lower product may be only metastable too. Members can also differ in their cell, as each one's coverage shows, and unlike surfaces in their slab's thickness and in how fully they're ended."], "members": [{"member": "Si(111), with one CH₃ on each top Si atom", "note": "0.9 per nm²; no bond to the surface; its class is unchecked against measurements", "r²SCAN+rVV10": -0.28, "rev-vdW-DF2": -0.24, "RPBE-D3": -0.26, "HSE06-D3": -0.26, "ωB97M-V": -0.3}, {"member": "Si(111), with one Cl on each top Si atom", "note": "0.9 per nm²; no bond to the surface; its class is unchecked against measurements", "r²SCAN+rVV10": -0.27, "rev-vdW-DF2": -0.24, "RPBE-D3": -0.24, "HSE06-D3": -0.26, "ωB97M-V": -0.29}, {"member": "Si(111), with one H on each top Si atom", "note": "0.9 per nm²; no bond to the surface; its class is unchecked against measurements", "r²SCAN+rVV10": -0.26, "rev-vdW-DF2": -0.27, "RPBE-D3": -0.26, "HSE06-D3": -0.32, "ωB97M-V": -0.32}], "agreement": {"margin": 0.05, "all methods": {"on_each_member's_sign": {"agree": 3, "disagree": 0}, "on_each_pair's_order": {"agree": 0, "disagree": 0, "too_close_to_tell": 3}}, "rev-vdW-DF2 against r²SCAN+rVV10": {"on_each_member's_sign": {"agree": 3, "disagree": 0}, "on_each_pair's_order": {"agree": 0, "disagree": 0, "too_close_to_tell": 3}, "mean_difference": 0.02, "mean_absolute_difference_as_percent_of_the_mean_size": 9.9, "mean_absolute_difference_in_changes_between_members_as_percent_of_their_mean_size": null}, "RPBE-D3 against r²SCAN+rVV10": {"on_each_member's_sign": {"agree": 3, "disagree": 0}, "on_each_pair's_order": {"agree": 0, "disagree": 0, "too_close_to_tell": 3}, "mean_difference": 0.0167, "mean_absolute_difference_as_percent_of_the_mean_size": 6.2, "mean_absolute_difference_in_changes_between_members_as_percent_of_their_mean_size": null}, "HSE06-D3 against r²SCAN+rVV10": {"on_each_member's_sign": {"agree": 3, "disagree": 0}, "on_each_pair's_order": {"agree": 0, "disagree": 0, "too_close_to_tell": 3}, "mean_difference": -0.01, "mean_absolute_difference_as_percent_of_the_mean_size": 11.1, "mean_absolute_difference_in_changes_between_members_as_percent_of_their_mean_size": null}, "ωB97M-V against r²SCAN+rVV10": {"on_each_member's_sign": {"agree": 3, "disagree": 0}, "on_each_pair's_order": {"agree": 0, "disagree": 0, "too_close_to_tell": 3}, "mean_difference": -0.0333, "mean_absolute_difference_as_percent_of_the_mean_size": 12.3, "mean_absolute_difference_in_changes_between_members_as_percent_of_their_mean_size": null}}}]}